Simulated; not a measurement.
{"series": "added HX (1.0 per nm², or 1/6 for each (1×1) cell of the unreconstructed face), on GaN(10-10), with one NH₂ on each top Ga and one H on each top N", "what_changes": "the halogen X", "about": "These values are gathered from the members' own records, and the series may have further members that aren't given here. A pair of members is compared in the methods that have both. The methods disagree on it if two put it in opposite orders, each by more than any stated margin, and it's otherwise too close to tell if one is within that margin. Signs are counted likewise. A percentage is null where the mean size is within the margin. Agreement between methods doesn't show that they're right.", "quantities": [{"quantity": "the mean energy of HX(g) → HX(surface, split or whole), in eV", "methods_and_checks": ["r²SCAN+rVV10, on the lowest structures that a search on learned potentials and DFT's relaxations found. A mean or a change counts from the starting surface. RPBE, rev-vdW-DF2 and HSE06 are single points on the r²SCAN+rVV10 structures and lattice, and of those only rev-vdW-DF2 has dispersion. The cell keeps the untreated lattice, so a modified layer can be strained. Energies have no zero-point, thermal or spin–orbit terms, and none is a barrier. These values haven't been checked against measurements."], "members": [{"member": "F", "note": "The added atoms lie on the surface, and break none of its back bonds. Still whole: 0 of the 1 HF. Formed, and still on the surface: 1 NH₃.", "r²SCAN+rVV10": -1.42, "RPBE": -1.06, "rev-vdW-DF2": -1.27, "HSE06": -1.21}, {"member": "Cl", "note": "The added atoms lie on the surface, and break none of its back bonds. Still whole: 0 of the 1 HCl. Formed, and still on the surface: 1 NH₃ (1 bonded to an atom of the surface).", "r²SCAN+rVV10": -1.64, "RPBE": -1.02, "rev-vdW-DF2": -1.52, "HSE06": -1.36}], "agreement": {"margin": 0.03, "all methods": {"on_each_member's_sign": {"agree": 2, "disagree": 0}, "on_each_pair's_order": {"agree": 0, "disagree": 1}}, "RPBE against r²SCAN+rVV10": {"on_each_member's_sign": {"agree": 2, "disagree": 0}, "on_each_pair's_order": {"agree": 0, "disagree": 1}, "mean_difference": 0.49, "mean_absolute_difference_as_percent_of_the_mean_size": 32.0, "mean_absolute_difference_in_changes_between_members_as_percent_of_their_mean_size": 118.2}, "rev-vdW-DF2 against r²SCAN+rVV10": {"on_each_member's_sign": {"agree": 2, "disagree": 0}, "on_each_pair's_order": {"agree": 1, "disagree": 0}, "mean_difference": 0.135, "mean_absolute_difference_as_percent_of_the_mean_size": 8.8, "mean_absolute_difference_in_changes_between_members_as_percent_of_their_mean_size": 13.6}, "HSE06 against r²SCAN+rVV10": {"on_each_member's_sign": {"agree": 2, "disagree": 0}, "on_each_pair's_order": {"agree": 1, "disagree": 0}, "mean_difference": 0.245, "mean_absolute_difference_as_percent_of_the_mean_size": 16.0, "mean_absolute_difference_in_changes_between_members_as_percent_of_their_mean_size": 31.8}}}, {"quantity": "the rise of the vacuum level over the slab's inside, in eV", "methods_and_checks": ["r²SCAN+rVV10, on the lowest structures that a search on learned potentials and DFT's relaxations found. A mean or a change counts from the starting surface. RPBE, rev-vdW-DF2 and HSE06 are single points on the r²SCAN+rVV10 structures and lattice, and of those only rev-vdW-DF2 has dispersion. The cell keeps the untreated lattice, so a modified layer can be strained. Energies have no zero-point, thermal or spin–orbit terms, and none is a barrier. These values haven't been checked against measurements."], "members": [{"member": "F", "r²SCAN+rVV10": 0.29, "RPBE": 0.28, "rev-vdW-DF2": 0.28, "HSE06": 0.3}, {"member": "Cl", "r²SCAN+rVV10": 0.81, "RPBE": 0.79, "rev-vdW-DF2": 0.78, "HSE06": 0.83}], "agreement": {"margin": 0.03, "all methods": {"on_each_member's_sign": {"agree": 2, "disagree": 0}, "on_each_pair's_order": {"agree": 1, "disagree": 0}}, "RPBE against r²SCAN+rVV10": {"on_each_member's_sign": {"agree": 2, "disagree": 0}, "on_each_pair's_order": {"agree": 1, "disagree": 0}, "mean_difference": -0.015, "mean_absolute_difference_as_percent_of_the_mean_size": 2.7, "mean_absolute_difference_in_changes_between_members_as_percent_of_their_mean_size": 1.9}, "rev-vdW-DF2 against r²SCAN+rVV10": {"on_each_member's_sign": {"agree": 2, "disagree": 0}, "on_each_pair's_order": {"agree": 1, "disagree": 0}, "mean_difference": -0.02, "mean_absolute_difference_as_percent_of_the_mean_size": 3.6, "mean_absolute_difference_in_changes_between_members_as_percent_of_their_mean_size": 3.8}, "HSE06 against r²SCAN+rVV10": {"on_each_member's_sign": {"agree": 2, "disagree": 0}, "on_each_pair's_order": {"agree": 1, "disagree": 0}, "mean_difference": 0.015, "mean_absolute_difference_as_percent_of_the_mean_size": 2.7, "mean_absolute_difference_in_changes_between_members_as_percent_of_their_mean_size": 1.9}}}, {"quantity": "the energy to take off NH₃(g), in eV", "methods_and_checks": ["r²SCAN+rVV10. Each value is one local removal from the lowest structure that a search found, with ligands from within 5 Å. What stays behind was only relaxed, so a value is an upper bound, and can jump by several eV between members with the atom that was within reach and how well its hole heals. All the methods share those structures, so their agreement doesn't make such a jump a trend in etching. None has been checked against a measurement. RPBE, rev-vdW-DF2 and HSE06 are single points on the r²SCAN+rVV10 structures and lattice, and of those only rev-vdW-DF2 has dispersion. The cell keeps the untreated lattice, so a modified layer can be strained. Energies have no zero-point, thermal or spin–orbit terms, and none is a barrier."], "members": [{"member": "F", "note": "Bonds cut: none. It had 3 of its 3 ligands already.", "r²SCAN+rVV10": 0.45, "RPBE": -0.04, "rev-vdW-DF2": 0.37, "HSE06": 0.21}, {"member": "Cl", "note": "Bonds cut: 1 Ga–N. It had 3 of its 3 ligands already.", "r²SCAN+rVV10": 0.49, "RPBE": -0.05, "rev-vdW-DF2": 0.43, "HSE06": 0.22}], "agreement": {"margin": 0.03, "all methods": {"on_each_member's_sign": {"agree": 0, "disagree": 2}, "on_each_pair's_order": {"agree": 0, "disagree": 0, "too_close_to_tell": 1}}, "RPBE against r²SCAN+rVV10": {"on_each_member's_sign": {"agree": 0, "disagree": 2}, "on_each_pair's_order": {"agree": 0, "disagree": 0, "too_close_to_tell": 1}, "mean_difference": -0.515, "mean_absolute_difference_as_percent_of_the_mean_size": 109.6, "mean_absolute_difference_in_changes_between_members_as_percent_of_their_mean_size": 125.0}, "rev-vdW-DF2 against r²SCAN+rVV10": {"on_each_member's_sign": {"agree": 2, "disagree": 0}, "on_each_pair's_order": {"agree": 1, "disagree": 0}, "mean_difference": -0.07, "mean_absolute_difference_as_percent_of_the_mean_size": 14.9, "mean_absolute_difference_in_changes_between_members_as_percent_of_their_mean_size": 50.0}, "HSE06 against r²SCAN+rVV10": {"on_each_member's_sign": {"agree": 2, "disagree": 0}, "on_each_pair's_order": {"agree": 0, "disagree": 0, "too_close_to_tell": 1}, "mean_difference": -0.255, "mean_absolute_difference_as_percent_of_the_mean_size": 54.3, "mean_absolute_difference_in_changes_between_members_as_percent_of_their_mean_size": 75.0}}}]}